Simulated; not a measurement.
{"material": "P4₂/mnm IrO₂(100) on P6₃/mmc MoTe₂(0001)", "family": "metals on semiconductors and insulators", "design": {"substrate": "MoTe2", "film": "IrO2", "fit": 1}, "method": "One abrupt interface between two stoichiometric slabs in vacuum, at 0 K, with the film strained to the substrate. Indices are on the axes of each space group's standard setting. Each crystal was relaxed beforehand in r²SCAN+rVV10 in VASP. The learned potential PET-MAD ranked its faces and endings, and with D3 chose the arrangement, and but for magnetic metals and some other magnets set the film's thinning and inner displacements and each slab's far face, which DFT holds as they are. r²SCAN+rVV10 in our DFT code (PAW, 480 eV, dipole correction) relaxed up to 6 Å on each side of the interface, and the same atoms of each slab alone, for up to three pairs of endings. The values are those of the pair with the highest work of separation less the cost of its two cuts, which is the potential's less what the bare slabs gain in DFT. Band edges are those of the unstrained bulk crystals in HSE06, plus any spin–orbit shift from r²SCAN in VASP, lined up by the atoms' potentials in each slab's middle, and followed to the interface along any field there.", "check_against_measurements": {"summary": "The barriers were compared with published measurements on 249 pairs, whatever face was measured and with a pair's two barriers related by its measured gap, and were 0.45 eV off for electrons and 0.53 for holes (root mean square), with the largest misses on wide gaps. Their differences between two substrates under one metal beat predicting none, though for electrons only narrowly without the gaps of over 5 eV, but those between two metals on one substrate didn't: they were 0.44 eV off against 0.38, though 70% of those measured at 0.2 eV or more had the right sign. The works were compared with those of 62 pairs, mostly from liquid drops on ceramics or glass and then raised by 28% (the median by which the solid metals' calculated surface energies exceed their liquids' measured surface tensions), and were 0.76 J/m² too high on average, most of all on nitrides, SiC and diamond, and their differences were worse than predicting none (1.04 against 0.54 J/m²). The dipole is unchecked. Where two metals' barriers were calculated to differ by 0.65 eV or more, the measured difference was typically a third of that, so a ranking of metals is the calculation's, and may not hold in real contacts. The 25 electron barriers that were calculated at 0.6 eV or less, with 1.5 eV or more for holes, were 0.5 eV too low on average. About a fifth of the library was added after this comparison: most of its magnets, ordered alloys and semimetals, every crystal of over 24 atoms, and those with Pr, Nd or a noble gas. Eleven electron barriers with those metals, seven of them Cr's, were then 0.77 eV off, or 0.43 without Cr on BN, which was 2.2 eV too low. Three more were stopped unfinished.", "properties": {"electron barrier": {"bar": "missed, with an error in a change of substrate of 0.63 eV, against a bar of 0.40 and 1.31 for predicting no change", "least_change_taken_as_resolved": "0.65 eV"}, "hole barrier": {"bar": "missed, with an error in a change of substrate of 0.80 eV, against a bar of 0.40 and 1.71 for predicting no change", "least_change_taken_as_resolved": "0.8 eV"}}, "failed": {"a barrier's change between two metals on one substrate": "an error of 0.44 eV, against a bar of 0.40 and 0.38 for predicting no change", "work of separation": "an error in a change of 1.04 J/m², against a bar of 0.45 and 0.54 for predicting no change"}}, "known_limit": "Against measurements of liquid metals on crystals with a gap, this method's works of separation did worse than predicting no change. They are those of ideal, clean faces, and can be many times the measured ones, above all on diamond, SiC and nitrides.", "warnings": ["Nothing tests how far the two crystals would react in time, or whether this interface could be grown. Other faces, endings or oxygen contents can give very different values."], "substrate": {"formula": "MoTe2", "space_group": "P6_3/mmc", "lattice_lengths_A": [3.546, 3.546, 14.239], "face": "(0001)", "cells_in_the_ending": 1, "outer_planes_before_relaxing": "Te, Mo at 1.8 Å", "on_the_relaxed_bare_face": "each element's outermost atom lies at a depth of 0.0 Å for Te and 1.8 Å for Mo", "hse06_gap_eV": 1.21, "r2scan_rvv10_gap_without_spin_orbit_coupling_eV": 0.9, "spin_orbit_coupling_included": true, "bare_ionisation_energy_eV": 5.14, "bare_electron_affinity_eV": 3.93}, "film": {"formula": "IrO2", "space_group": "P4_2/mnm", "lattice_lengths_A": [4.47, 4.47, 3.159], "face": "(100)", "cells_in_the_ending": 1, "outer_planes_before_relaxing": "O, Ir at 0.9 Å, O at 1.7 Å, O at 2.2 Å", "on_the_relaxed_bare_face": "each element's outermost atom lies at a depth of 0.0 Å for O and 0.9 Å for Ir", "note": "The lattice lengths are the unstrained crystal's, and the bare levels the strained film's.", "bare_work_function_eV": 6.07}, "fit": "4 cells of IrO₂(100) on 5 of MoTe₂(0001), with [001] along [1-100], in 54.4 Å² and 132 atoms; the film is strained by −0.9% and −2.8% in the plane and +2.3% along its normal", "values": {"electron_barrier_eV": 0.56, "hole_barrier_eV": 0.65, "work_of_separation_J_per_m2": 0.6, "shortest_distance_across_A": 2.66, "interface_dipole_eV": 1.57}, "standard_errors": {}, "definitions": {"electron_barrier_eV": "The substrate's conduction edge less the Fermi level.", "hole_barrier_eV": "The Fermi level less the substrate's valence edge.", "work_of_separation_J_per_m2": "The energy to part the interface into two relaxed slabs, with the film still strained.", "shortest_distance_across_A": "The shortest distance between an atom of the substrate and one of the film.", "interface_dipole_eV": "How far joining raises the film's levels against the substrate's, from where a common vacuum level puts them."}, "search": ["the learned potential PET-MAD, with D3's dispersion, relaxed 32 placings, and has a work of separation of 0.47 J/m² for this one", "MoTe₂ ends, before relaxing and in one cell of its face, in Te, Mo at 1.8 Å", "IrO₂ ends, before relaxing and in one cell of its face, in O, Ir at 0.9 Å, O at 1.7 Å, O at 2.2 Å"], "other_endings": [], "bonding": "shortest distance across 2.66 Å (O–Te, the film's atom first); contacts within 1.17 times their covalent radii and 0.7 Å of both atoms' shortest: Ir–Te 7.3 per nm² at 2.78–3.19 Å", "structure": {"cell_A": [[0.0, 6.142, 0.0], [-8.865, -3.071, 0.0], [0.0, 0.0, 56.0]], "symbols": "Te Mo Te Te Mo Te Te Mo Te Te Mo Te Te Mo Te Te Mo Te Te Mo Te Te Mo Te Te Mo Te Te Mo Te Te Mo Te Te Mo Te Te Mo Te Te Mo Te Te Mo Te Te Mo Te Te Mo Te Te Mo Te Te Mo Te Te Mo Te O Ir O O Ir O O Ir O O Ir O O Ir O O Ir O O Ir O O Ir O O Ir O O Ir O O Ir O O Ir O O Ir O O Ir O O Ir O O Ir O O Ir O O Ir O O Ir O O Ir O O Ir O O Ir O O Ir O O Ir O", "substrate_atoms": 60, "positions_from_the_learned_potential_A": [[-5.32, 1.02, 7.57], [-7.1, 2.05, 9.36], [-5.32, 1.02, 11.15], [-7.09, 2.05, 14.63], [-5.32, 1.02, 16.43], [-7.09, 2.05, 18.22], [-5.32, 1.02, 21.75], [-7.09, 2.05, 23.55], [-5.32, 1.02, 25.34], [-7.08, 2.05, 28.83], [-5.3, 1.01, 30.61], [-7.09, 2.04, 32.37], [-1.78, 1.02, 7.57], [-3.55, 2.05, 9.36], [-1.78, 1.02, 11.15], [-3.55, 2.05, 14.63], [-1.77, 1.02, 16.43], [-3.55, 2.05, 18.22], [-1.77, 1.02, 21.75], [-3.55, 2.05, 23.55], [-1.77, 1.02, 25.34], [-3.53, 2.04, 28.82], [-1.76, 1.03, 30.62], [-3.54, 2.04, 32.42], [-3.55, 4.09, 7.57], [-5.33, -1.02, 9.36], [-3.55, 4.09, 11.15], [-5.32, -1.02, 14.63], [-3.55, 4.09, 16.43], [-5.32, -1.02, 18.22], [-3.55, 4.09, 21.75], [-5.32, -1.02, 23.55], [-3.55, 4.09, 25.34], [-5.3, -1.03, 28.82], [-3.53, 4.08, 30.62], [-5.3, -1.03, 32.42], [-7.1, -2.05, 7.57], [-0.01, 2.05, 9.36], [-7.1, -2.05, 11.15], [0.0, 2.05, 14.63], [-7.09, -2.05, 16.43], [0.0, 2.05, 18.22], [-7.09, -2.05, 21.75], [0.0, 2.05, 23.55], [-7.09, -2.05, 25.34], [-8.85, -1.04, 28.82], [-7.08, -2.04, 30.62], [-8.85, -1.02, 32.43], [-0.0, 4.09, 7.57], [-1.78, 5.12, 9.36], [-0.01, 4.09, 11.15], [-1.77, 5.12, 14.63], [0.0, 4.09, 16.43], [-1.77, 5.12, 18.22], [0.0, 4.09, 21.75], [-1.77, 5.12, 23.55], [0.0, 4.09, 25.34], [-1.76, 5.12, 28.83], [-8.85, 1.0, 30.6], [-1.75, 5.11, 32.38], [-4.44, 2.0, 48.43], [-3.92, 0.46, 47.39], [-2.97, 2.0, 46.53], [-5.16, 0.46, 45.92], [-6.09, 2.0, 45.09], [-2.57, 0.46, 44.22], [-4.78, 2.0, 43.65], [-3.88, 0.46, 42.78], [-2.99, 1.99, 41.93], [-5.21, 0.46, 41.35], [-6.1, 1.99, 40.49], [-2.57, 0.46, 39.64], [-4.79, 1.99, 39.05], [-3.88, 0.46, 38.19], [-2.94, 2.0, 37.38], [-5.16, 0.46, 36.73], [-6.13, 1.99, 35.92], [-2.39, 0.47, 34.93], [-0.01, 2.0, 48.43], [-8.35, -2.61, 47.39], [-7.41, -1.07, 46.53], [-0.73, 0.46, 45.92], [-1.66, 2.0, 45.09], [-7.0, 3.53, 44.22], [-0.35, 2.0, 43.65], [-8.32, -2.61, 42.78], [-7.42, -1.08, 41.93], [-0.77, 0.46, 41.35], [-1.67, 1.99, 40.49], [-7.0, 3.53, 39.64], [-0.36, 1.99, 39.05], [-8.31, -2.61, 38.18], [-7.39, -1.08, 37.36], [-0.73, 0.46, 36.72], [-1.7, 2.0, 35.91], [-6.78, 3.53, 34.92], [-4.44, -1.07, 48.43], [-3.92, 3.53, 47.39], [-2.97, 5.07, 46.53], [-5.16, 3.53, 45.92], [-6.09, -1.07, 45.09], [-2.57, 3.53, 44.22], [-4.78, -1.07, 43.65], [-3.88, 3.53, 42.78], [-2.99, 5.06, 41.93], [-5.21, 3.53, 41.35], [-6.1, -1.08, 40.49], [-2.57, 3.53, 39.64], [-4.8, -1.08, 39.04], [-3.88, 3.53, 38.19], [-2.95, 5.07, 37.37], [-5.16, 3.53, 36.73], [-6.11, -1.07, 35.9], [-2.38, 3.52, 34.93], [-0.01, 5.07, 48.43], [-8.35, 0.46, 47.39], [-7.41, 2.0, 46.53], [-0.73, 3.53, 45.92], [-1.66, 5.07, 45.09], [-7.0, 0.46, 44.22], [-0.35, 5.07, 43.65], [-8.32, 0.46, 42.78], [-7.42, 1.99, 41.93], [-0.77, 3.53, 41.35], [-1.67, 5.07, 40.5], [-7.0, 0.46, 39.64], [-0.36, 5.06, 39.05], [-8.31, 0.46, 38.18], [-7.39, 2.0, 37.36], [-0.73, 3.53, 36.72], [-1.7, 5.07, 35.9], [-6.8, 0.46, 34.93]], "relaxed_positions_A": [[-5.32, 1.02, 7.57], [-7.1, 2.05, 9.36], [-5.32, 1.02, 11.15], [-7.09, 2.05, 14.63], [-5.32, 1.02, 16.43], [-7.09, 2.05, 18.22], [-5.32, 1.02, 21.75], [-7.09, 2.05, 23.55], [-5.32, 1.02, 25.34], [-7.16, 2.07, 28.84], [-5.37, 1.01, 30.6], [-7.18, 2.04, 32.29], [-1.78, 1.02, 7.57], [-3.55, 2.05, 9.36], [-1.78, 1.02, 11.15], [-3.55, 2.05, 14.63], [-1.77, 1.02, 16.43], [-3.55, 2.05, 18.22], [-1.77, 1.02, 21.75], [-3.55, 2.05, 23.55], [-1.77, 1.02, 25.34], [-3.61, 2.06, 28.84], [-1.85, 1.09, 30.68], [-3.73, 2.04, 32.47], [-3.55, 4.09, 7.57], [-5.33, -1.02, 9.36], [-3.55, 4.09, 11.15], [-5.32, -1.02, 14.63], [-3.55, 4.09, 16.43], [-5.32, -1.02, 18.22], [-3.55, 4.09, 21.75], [-5.32, -1.02, 23.55], [-3.55, 4.09, 25.34], [-5.38, -1.05, 28.85], [-3.62, 4.07, 30.67], [-5.35, -1.02, 32.44], [-7.1, -2.05, 7.57], [-0.01, 2.05, 9.36], [-7.1, -2.05, 11.15], [0.0, 2.05, 14.63], [-7.09, -2.05, 16.43], [0.0, 2.05, 18.22], [-7.09, -2.05, 21.75], [0.0, 2.05, 23.55], [-7.09, -2.05, 25.34], [-8.96, -1.06, 28.81], [-7.2, -1.99, 30.65], [-9.0, -1.02, 32.55], [-0.0, 4.09, 7.57], [-1.78, 5.12, 9.36], [-0.01, 4.09, 11.15], [-1.77, 5.12, 14.63], [0.0, 4.09, 16.43], [-1.77, 5.12, 18.22], [0.0, 4.09, 21.75], [-1.77, 5.12, 23.55], [0.0, 4.09, 25.34], [-1.85, 5.13, 28.89], [-8.92, 0.94, 30.59], [-1.72, 5.12, 32.35], [-4.33, 2.04, 47.69], [-3.8, 0.5, 46.65], [-2.86, 2.04, 45.79], [-5.04, 0.5, 45.18], [-5.98, 2.04, 44.35], [-2.45, 0.5, 43.48], [-4.66, 2.04, 42.91], [-3.77, 0.5, 42.05], [-2.87, 2.03, 41.19], [-5.09, 0.5, 40.61], [-5.99, 2.03, 39.75], [-2.47, 0.5, 38.93], [-4.68, 2.03, 38.29], [-3.75, 0.49, 37.46], [-2.75, 2.03, 36.71], [-4.99, 0.49, 35.97], [-5.98, 2.03, 35.25], [-2.6, 0.52, 34.49], [0.11, 2.04, 47.69], [-8.23, -2.57, 46.65], [-7.29, -1.03, 45.79], [-0.61, 0.5, 45.18], [-1.54, 2.04, 44.35], [-6.88, 3.57, 43.48], [-0.23, 2.04, 42.91], [-8.2, -2.57, 42.05], [-7.3, -1.04, 41.19], [-0.65, 0.5, 40.61], [-1.55, 2.03, 39.76], [-6.91, 3.57, 38.92], [-0.26, 2.03, 38.29], [-8.2, -2.57, 37.44], [-7.18, -1.04, 36.71], [-0.58, 0.49, 35.93], [-1.54, 2.03, 35.16], [-6.96, 3.56, 34.5], [-4.33, -1.03, 47.69], [-3.8, 3.57, 46.65], [-2.86, 5.11, 45.79], [-5.04, 3.57, 45.18], [-5.98, -1.03, 44.35], [-2.45, 3.57, 43.48], [-4.66, -1.03, 42.91], [-3.77, 3.57, 42.05], [-2.87, 5.1, 41.19], [-5.09, 3.57, 40.61], [-5.99, -1.04, 39.75], [-2.46, 3.56, 38.93], [-4.67, -1.04, 38.31], [-3.75, 3.57, 37.46], [-2.75, 5.1, 36.74], [-5.0, 3.57, 35.98], [-5.97, -1.04, 35.15], [-2.59, 3.54, 34.47], [0.11, 5.11, 47.69], [-8.23, 0.5, 46.65], [-7.29, 2.04, 45.79], [-0.61, 3.57, 45.18], [-1.54, 5.11, 44.35], [-6.88, 0.5, 43.48], [-0.23, 5.11, 42.91], [-8.2, 0.5, 42.05], [-7.3, 2.03, 41.19], [-0.65, 3.57, 40.61], [-1.55, 5.1, 39.76], [-6.91, 0.49, 38.92], [-0.26, 5.1, 38.28], [-8.2, 0.49, 37.44], [-7.21, 2.03, 36.71], [-0.57, 3.58, 35.93], [-1.61, 5.1, 35.14], [-6.94, 0.5, 34.45]], "largest_force_eV_per_A": 0.067}, "run_times": ["structure search with the learned potential PET-MAD and D3 (132 atoms): 238 s on 16 vCPUs (AMD EPYC).", "r²SCAN+rVV10 potentials and edges of a bulk crystal in our DFT code (6 atoms): 4 s on 16 vCPUs (AMD EPYC).", "HSE06 band edges of a bulk crystal in our DFT code (6 atoms): 31 s on 16 vCPUs (Intel Xeon).", "r²SCAN+rVV10 relaxation of a slab in our DFT code, 4 runs (60 to 132 atoms): 75 to 1,553 s each on 16 vCPUs (AMD EPYC, Intel Xeon).", "r²SCAN+rVV10 single point of a slab in our DFT code (132 atoms): 205 s on 60 vCPUs (AMD EPYC).", "r²SCAN+rVV10 single point of a slab in our DFT code, 2 runs (60 to 72 atoms): 75 to 111 s each on 16 vCPUs (Intel Xeon)."]}